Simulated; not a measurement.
{"material": "P6/mmm YSi₂(10-10) on Cmce BaB₂Se₆(001)", "family": "metals on semiconductors and insulators", "design": {"substrate": "BaB2Se6", "film": "YSi2 P6/mmm", "fit": 1}, "method": "One abrupt interface between two stoichiometric slabs in vacuum, at 0 K, with the film strained to the substrate. Each crystal was relaxed beforehand in r²SCAN+rVV10 in VASP. The learned potential PET-MAD ranked its faces and endings, and with D3 chose the arrangement, and but for a ferromagnet set the film's thinning and inner displacements and each slab's far face, which DFT holds as they are. r²SCAN+rVV10 in our DFT code (PAW, 480 eV, dipole correction) relaxed up to 6 Å on each side of the interface, and the same atoms of each slab alone, for up to three pairs of endings. The values are those of the pair with the highest work of separation less what its two cuts cost in the potential. Band edges are those of the unstrained bulk crystals in HSE06, plus any spin–orbit shift from r²SCAN in VASP, lined up by the atoms' potentials in each slab's middle, and followed to the interface along any field there.", "check_against_measurements": {"summary": "The barriers were compared with published measurements on 249 pairs, whatever face was measured and with a pair's two barriers related by its measured gap, and were 0.45 eV off for electrons and 0.53 for holes (root mean square), with the largest misses on wide gaps. Their differences between two substrates under one metal beat predicting none, though for electrons only narrowly without the gaps of over 5 eV, but those between two metals on one substrate didn't: they were 0.44 eV off against 0.38, though 70% of those measured at 0.2 eV or more had the right sign. The works were compared with those of 62 pairs, mostly from liquid drops on ceramics or glass and then raised by 28% (the median by which the solid metals' calculated surface energies exceed their liquids' measured surface tensions), and were 0.76 J/m² too high on average, most of all on nitrides, SiC and diamond, and their differences were worse than predicting none (1.04 against 0.54 J/m²). The dipole is unchecked. Where two metals' barriers were calculated to differ by 0.65 eV or more, the measured difference was typically a third of that, so a ranking of metals is the calculation's, and may not hold in real contacts. The 25 electron barriers that were calculated at 0.6 eV or less, with 1.5 eV or more for holes, were 0.5 eV too low on average. About a fifth of the library was added after this comparison: most of its magnets, ordered alloys and semimetals, every crystal of over 24 atoms, and those with Pr, Nd or a noble gas. Eleven electron barriers with those metals, seven of them Cr's, were then 0.77 eV off, or 0.43 without Cr on BN, which was 2.2 eV too low. Three more were stopped unfinished.", "properties": {"electron barrier": {"bar": "missed, with an error in a change of substrate of 0.63 eV, against a bar of 0.40 and 1.31 for predicting no change", "least_change_taken_as_resolved": "0.65 eV"}, "hole barrier": {"bar": "missed, with an error in a change of substrate of 0.80 eV, against a bar of 0.40 and 1.71 for predicting no change", "least_change_taken_as_resolved": "0.8 eV"}}, "failed": {"a barrier's change between two metals on one substrate": "an error of 0.44 eV, against a bar of 0.40 and 0.38 for predicting no change", "work of separation": "an error in a change of 1.04 J/m², against a bar of 0.45 and 0.54 for predicting no change"}}, "known_limit": "Against measurements of liquid metals on crystals with a gap, this method's works of separation did worse than predicting no change. They are those of ideal, clean faces, and can be many times the measured ones, above all on diamond, SiC and nitrides.", "warnings": ["Nothing tests whether the two crystals would react, or whether this interface could be grown. Other faces, endings or oxygen contents can give very different values."], "substrate": {"formula": "BaB2Se6", "space_group": "Cmce", "lattice_lengths_A": [11.283, 7.697, 10.299], "face": "(001)", "cells_in_the_ending": 1, "outer_planes_before_relaxing": "Se, Se₂ at 0.5 Å, BaB₂ at 1.4 Å, Se₂ at 2.4 Å", "hse06_gap_eV": 2.59, "spin_orbit_coupling_included": true, "bare_ionisation_energy_eV": 6.03, "bare_electron_affinity_eV": 3.44}, "film": {"formula": "YSi2", "space_group": "P6/mmm", "lattice_lengths_A": [4.067, 4.067, 3.975], "face": "(10-10)", "cells_in_the_ending": 1, "outer_planes_before_relaxing": "Si, Y at 1.2 Å, Si at 2.3 Å", "bare_work_function_eV": 4.57}, "fit": "8 cells of YSi₂(10-10) on 3 of BaB₂Se₆(001), with [1-213] along [100], in 130.3 Å² and 204 atoms; the film is strained by +2.0% and −1.2% in the plane and +0.2% along its normal", "values": {"electron_barrier_eV": 0.95, "hole_barrier_eV": 1.64, "work_of_separation_J_per_m2": 0.29, "shortest_distance_across_A": 2.9, "interface_dipole_eV": 0.19}, "standard_errors": {}, "definitions": {"electron_barrier_eV": "The substrate's conduction edge less the Fermi level.", "hole_barrier_eV": "The Fermi level less the substrate's valence edge.", "work_of_separation_J_per_m2": "The energy to part the interface into two relaxed slabs, with the film still strained.", "shortest_distance_across_A": "The shortest distance between an atom of the substrate and one of the film.", "interface_dipole_eV": "How far joining raises the film's levels against the substrate's, from where a common vacuum level puts them."}, "search": ["the learned potential PET-MAD, with D3's dispersion, relaxed 32 placings, and has a work of separation of 0.32 J/m² for this one", "BaB₂Se₆ ends, before relaxing and in one cell of its face, in Se, Se₂ at 0.5 Å, BaB₂ at 1.4 Å, Se₂ at 2.4 Å", "YSi₂ ends, before relaxing and in one cell of its face, in Si, Y at 1.2 Å, Si at 2.3 Å"], "other_endings": [], "bonding": "shortest distance across 2.90 Å (Si–Se, the film's atom first); contacts within 1.17 times their covalent radii and 0.7 Å of both atoms' shortest: Y–Se 1.5 per nm² at 3.19–3.43 Å", "structure": {"cell_A": [[9.321, 6.359, 0.0], [-11.167, 6.359, 0.0], [0.0, 0.0, 48.0]], "symbols": "Se Se Se Ba B B Se Se Se Se Se Se Ba B B Se Se Se Se Se Se Ba B B Se Se Se Se Se Se Ba B B Se Se Se Se Se Se Ba B B Se Se Se Se Se Se Ba B B Se Se Se Se Se Se Ba B B Se Se Se Se Se Se Ba B B Se Se Se Se Se Se Ba B B Se Se Se Se Se Se Ba B B Se Se Se Se Se Se Ba B B Se Se Se Se Se Se Ba B B Se Se Se Si Y Si Si Y Si Si Y Si Si Y Si Si Y Si Si Y Si Si Y Si Si Y Si Si Y Si Si Y Si Si Y Si Si Y Si Si Y Si Si Y Si Si Y Si Si Y Si Si Y Si Si Y Si Si Y Si Si Y Si Si Y Si Si Y Si Si Y Si Si Y Si Si Y Si Si Y Si Si Y Si Si Y Si Si Y Si Si Y Si Si Y Si Si Y Si", "substrate_atoms": 108, "positions_from_the_learned_potential_A": [[-0.2, 10.3, 7.27], [-0.62, 7.12, 7.64], [2.92, 9.53, 7.63], [-4.36, 6.38, 9.01], [1.33, 10.31, 8.64], [-0.77, 8.87, 8.64], [-7.72, 5.74, 9.56], [-2.54, 9.27, 9.56], [0.64, 9.07, 10.17], [-1.41, 12.07, 12.4], [-3.19, 8.86, 12.86], [-7.09, 6.2, 12.86], [0.32, 9.54, 13.84], [-5.4, 5.64, 13.84], [-3.28, 7.08, 13.84], [-5.49, 3.85, 14.81], [-1.59, 6.51, 14.81], [2.05, 7.0, 15.28], [-0.12, 10.18, 17.55], [-0.83, 7.03, 18.01], [3.08, 9.69, 18.01], [-4.34, 6.36, 18.99], [1.38, 10.26, 18.99], [-0.74, 8.82, 18.99], [-7.85, 5.69, 19.96], [-2.43, 9.38, 19.96], [0.76, 8.89, 20.42], [-1.51, 12.21, 22.78], [-2.98, 8.93, 23.09], [-7.23, 6.02, 23.08], [0.3, 9.57, 23.81], [-5.43, 5.65, 23.96], [-3.28, 7.12, 23.95], [-5.28, 3.95, 25.1], [-1.76, 6.36, 25.1], [1.88, 7.23, 25.53], [4.14, 3.94, 7.27], [-7.45, 7.12, 7.64], [-3.91, 9.53, 7.63], [-0.02, 0.02, 9.01], [5.67, 3.95, 8.64], [3.57, 2.52, 8.64], [5.94, 5.74, 9.56], [1.8, 2.91, 9.56], [-6.19, 9.07, 10.17], [2.93, 5.71, 12.4], [1.15, 2.51, 12.86], [6.57, 6.2, 12.86], [-6.51, 9.54, 13.84], [-2.9, 11.99, 13.84], [-10.11, 7.08, 13.84], [-2.99, 10.21, 14.81], [-8.41, 6.51, 14.81], [-4.78, 7.0, 15.28], [4.22, 3.82, 17.55], [-7.65, 7.03, 18.01], [-3.75, 9.69, 18.01], [0.0, 0.0, 18.99], [-5.45, 10.26, 18.99], [3.6, 2.46, 18.99], [5.81, 5.69, 19.96], [1.91, 3.02, 19.96], [-6.07, 8.89, 20.42], [2.84, 5.85, 22.77], [1.22, 2.54, 23.39], [6.49, 6.13, 23.41], [4.59, 3.23, 23.79], [-2.92, 11.94, 24.29], [-10.06, 7.08, 24.28], [-2.88, 10.1, 25.18], [-8.35, 6.39, 25.18], [-4.9, 7.18, 25.22], [-2.69, 3.94, 7.27], [6.21, 7.12, 7.64], [0.42, 3.17, 7.63], [2.47, 6.38, 9.01], [-1.16, 3.95, 8.64], [-3.26, 2.52, 8.64], [-0.89, 5.74, 9.56], [-5.03, 2.91, 9.56], [-1.85, 2.71, 10.17], [-3.9, 5.71, 12.4], [3.64, 8.86, 12.86], [-0.26, 6.2, 12.86], [-2.17, 3.18, 13.84], [1.43, 5.64, 13.84], [3.55, 7.08, 13.84], [1.34, 3.85, 14.81], [5.24, 6.51, 14.81], [-0.44, 0.64, 15.28], [-2.61, 3.82, 17.55], [6.0, 7.03, 18.01], [0.58, 3.33, 18.01], [2.49, 6.36, 18.99], [-1.11, 3.9, 18.99], [-3.23, 2.46, 18.99], [-1.02, 5.69, 19.96], [-4.92, 3.02, 19.96], [-1.73, 2.54, 20.42], [-3.95, 5.78, 22.52], [3.84, 8.84, 23.24], [-0.32, 6.0, 23.23], [-2.17, 3.18, 23.89], [1.39, 5.67, 24.26], [3.52, 7.13, 24.28], [1.58, 3.92, 25.34], [5.07, 6.29, 25.36], [-0.41, 0.6, 25.68], [0.45, 1.76, 40.73], [2.79, 3.35, 39.64], [-6.74, 7.33, 38.45], [-8.73, 7.72, 37.25], [-6.4, 9.31, 36.05], [-8.73, 7.72, 34.94], [0.46, 1.76, 33.75], [2.79, 3.35, 32.63], [-6.78, 7.32, 31.44], [-8.75, 7.69, 30.2], [-6.34, 9.27, 29.11], [-8.65, 7.75, 27.92], [-3.5, 2.56, 40.73], [-1.17, 4.15, 39.64], [0.46, 1.76, 38.45], [-1.52, 2.16, 37.25], [0.81, 3.75, 36.05], [-1.52, 2.15, 34.94], [-3.49, 2.56, 33.75], [-1.15, 4.15, 32.64], [0.46, 1.75, 31.43], [-1.52, 2.17, 30.24], [0.82, 3.77, 28.98], [-1.56, 2.26, 27.97], [1.86, 9.71, 40.73], [-5.12, 4.94, 39.64], [-3.49, 2.56, 38.45], [3.85, 9.31, 37.25], [-3.14, 4.54, 36.05], [3.85, 9.31, 34.94], [1.87, 9.71, 33.75], [-5.13, 4.94, 32.65], [-3.49, 2.56, 31.45], [3.84, 9.28, 30.25], [-3.18, 4.58, 29.11], [3.85, 9.35, 27.97], [-2.09, 10.5, 40.73], [-9.08, 5.74, 39.64], [1.87, 9.71, 38.45], [-0.11, 10.1, 37.25], [-7.1, 5.34, 36.05], [-0.11, 10.1, 34.94], [-2.09, 10.5, 33.75], [-9.09, 5.74, 32.63], [1.85, 9.69, 31.44], [-0.11, 10.13, 30.2], [-7.07, 5.33, 29.08], [-0.12, 10.1, 27.93], [5.12, 4.94, 40.73], [7.45, 6.53, 39.64], [-2.08, 10.51, 38.45], [-4.07, 10.9, 37.25], [-1.74, 12.49, 36.05], [-4.07, 10.9, 34.94], [5.12, 4.94, 33.75], [7.46, 6.53, 32.63], [-2.08, 10.52, 31.43], [-4.02, 10.98, 30.18], [-1.76, 12.55, 28.7], [-4.1, 10.83, 27.89], [1.16, 5.73, 40.73], [3.49, 7.33, 39.64], [5.13, 4.94, 38.45], [3.14, 5.33, 37.25], [5.47, 6.93, 36.05], [3.14, 5.33, 34.94], [1.17, 5.74, 33.75], [3.5, 7.32, 32.63], [5.16, 4.93, 31.43], [3.19, 5.34, 30.21], [5.48, 6.95, 28.95], [3.19, 5.28, 27.93], [-2.8, 6.53, 40.73], [-0.46, 8.12, 39.64], [1.17, 5.74, 38.45], [-0.81, 6.13, 37.25], [1.52, 7.72, 36.05], [-0.81, 6.13, 34.94], [-2.79, 6.53, 33.75], [-0.45, 8.11, 32.63], [1.2, 5.73, 31.43], [-0.78, 6.15, 30.27], [1.53, 7.69, 28.87], [-0.87, 6.14, 27.98], [-6.76, 7.32, 40.73], [-4.42, 8.91, 39.64], [-2.79, 6.53, 38.45], [-4.77, 6.92, 37.25], [-2.44, 8.52, 36.05], [-4.77, 6.92, 34.94], [-6.75, 7.33, 33.75], [-4.41, 8.91, 32.64], [-2.78, 6.53, 31.46], [-4.77, 6.93, 30.29], [-2.46, 8.5, 29.09], [-4.76, 6.9, 27.95]], "relaxed_positions_A": [[-0.2, 10.3, 7.27], [-0.62, 7.12, 7.64], [2.92, 9.53, 7.63], [-4.36, 6.38, 9.01], [1.33, 10.31, 8.64], [-0.77, 8.87, 8.64], [-7.72, 5.74, 9.56], [-2.54, 9.27, 9.56], [0.64, 9.07, 10.17], [-1.41, 12.07, 12.4], [-3.19, 8.86, 12.86], [-7.09, 6.2, 12.86], [0.32, 9.54, 13.84], [-5.4, 5.64, 13.84], [-3.28, 7.08, 13.84], [-5.49, 3.85, 14.81], [-1.59, 6.51, 14.81], [2.05, 7.0, 15.28], [-0.12, 10.18, 17.55], [-0.83, 7.03, 18.01], [3.08, 9.69, 18.01], [-4.34, 6.36, 18.99], [1.38, 10.26, 18.99], [-0.74, 8.82, 18.99], [-7.85, 5.69, 19.96], [-2.43, 9.38, 19.96], [0.76, 8.89, 20.42], [-1.49, 12.18, 22.79], [-2.98, 8.95, 23.02], [-7.25, 6.02, 23.03], [0.28, 9.58, 23.91], [-5.43, 5.66, 23.87], [-3.29, 7.13, 23.85], [-5.31, 3.99, 25.05], [-1.78, 6.41, 25.03], [1.87, 7.23, 25.53], [4.14, 3.94, 7.27], [-7.45, 7.12, 7.64], [-3.91, 9.53, 7.63], [-0.02, 0.02, 9.01], [5.67, 3.95, 8.64], [3.57, 2.52, 8.64], [5.94, 5.74, 9.56], [1.8, 2.91, 9.56], [-6.19, 9.07, 10.17], [2.93, 5.71, 12.4], [1.15, 2.51, 12.86], [6.57, 6.2, 12.86], [-6.51, 9.54, 13.84], [-2.9, 11.99, 13.84], [-10.11, 7.08, 13.84], [-2.99, 10.21, 14.81], [-8.41, 6.51, 14.81], [-4.78, 7.0, 15.28], [4.22, 3.82, 17.55], [-7.65, 7.03, 18.01], [-3.75, 9.69, 18.01], [0.0, 0.0, 18.99], [-5.45, 10.26, 18.99], [3.6, 2.46, 18.99], [5.81, 5.69, 19.96], [1.91, 3.02, 19.96], [-6.07, 8.89, 20.42], [2.85, 5.83, 22.79], [1.21, 2.55, 23.39], [6.48, 6.17, 23.4], [4.6, 3.26, 23.83], [-2.94, 11.94, 24.27], [-10.05, 7.07, 24.28], [-2.97, 10.09, 25.15], [-8.32, 6.41, 25.16], [-4.9, 7.19, 25.13], [-2.69, 3.94, 7.27], [6.21, 7.12, 7.64], [0.42, 3.17, 7.63], [2.47, 6.38, 9.01], [-1.16, 3.95, 8.64], [-3.26, 2.52, 8.64], [-0.89, 5.74, 9.56], [-5.03, 2.91, 9.56], [-1.85, 2.71, 10.17], [-3.9, 5.71, 12.4], [3.64, 8.86, 12.86], [-0.26, 6.2, 12.86], [-2.17, 3.18, 13.84], [1.43, 5.64, 13.84], [3.55, 7.08, 13.84], [1.34, 3.85, 14.81], [5.24, 6.51, 14.81], [-0.44, 0.64, 15.28], [-2.61, 3.82, 17.55], [6.0, 7.03, 18.01], [0.58, 3.33, 18.01], [2.49, 6.36, 18.99], [-1.11, 3.9, 18.99], [-3.23, 2.46, 18.99], [-1.02, 5.69, 19.96], [-4.92, 3.02, 19.96], [-1.73, 2.54, 20.42], [-3.93, 5.74, 22.45], [3.83, 8.82, 23.24], [-0.31, 6.01, 23.21], [-2.16, 3.17, 24.01], [1.38, 5.67, 24.27], [3.52, 7.12, 24.29], [1.57, 3.92, 25.35], [5.07, 6.31, 25.39], [-0.41, 0.59, 25.66], [0.46, 1.76, 40.7], [2.79, 3.35, 39.61], [-6.74, 7.33, 38.42], [-8.72, 7.72, 37.21], [-6.39, 9.31, 36.01], [-8.72, 7.72, 34.9], [0.47, 1.76, 33.72], [2.8, 3.35, 32.63], [-6.8, 7.32, 31.42], [-8.77, 7.68, 30.19], [-6.36, 9.27, 29.14], [-8.66, 7.8, 27.93], [-3.5, 2.56, 40.7], [-1.16, 4.15, 39.61], [0.47, 1.77, 38.42], [-1.51, 2.16, 37.21], [0.82, 3.75, 36.01], [-1.51, 2.16, 34.9], [-3.49, 2.56, 33.72], [-1.15, 4.16, 32.64], [0.46, 1.76, 31.4], [-1.52, 2.16, 30.22], [0.82, 3.77, 29.0], [-1.58, 2.29, 27.97], [1.87, 9.71, 40.7], [-5.12, 4.94, 39.61], [-3.49, 2.56, 38.42], [3.85, 9.31, 37.21], [-3.14, 4.54, 36.01], [3.85, 9.31, 34.9], [1.87, 9.71, 33.72], [-5.13, 4.94, 32.65], [-3.49, 2.56, 31.43], [3.83, 9.29, 30.27], [-3.16, 4.58, 29.15], [3.87, 9.35, 28.01], [-2.09, 10.51, 40.7], [-9.08, 5.74, 39.61], [1.88, 9.71, 38.42], [-0.11, 10.1, 37.21], [-7.1, 5.34, 36.01], [-0.11, 10.1, 34.9], [-2.08, 10.51, 33.72], [-9.09, 5.73, 32.61], [1.83, 9.7, 31.41], [-0.12, 10.12, 30.16], [-7.08, 5.34, 29.07], [-0.1, 10.08, 27.91], [5.12, 4.94, 40.7], [7.45, 6.53, 39.61], [-2.08, 10.51, 38.42], [-4.06, 10.9, 37.21], [-1.73, 12.49, 36.01], [-4.06, 10.9, 34.9], [5.13, 4.94, 33.72], [7.46, 6.53, 32.61], [-2.07, 10.51, 31.4], [-4.02, 10.96, 30.18], [-1.76, 12.54, 28.72], [-4.12, 10.84, 27.92], [1.16, 5.74, 40.7], [3.5, 7.33, 39.61], [5.13, 4.95, 38.42], [3.15, 5.34, 37.21], [5.48, 6.93, 36.01], [3.15, 5.33, 34.9], [1.17, 5.74, 33.72], [3.51, 7.32, 32.62], [5.16, 4.94, 31.42], [3.2, 5.33, 30.19], [5.48, 6.96, 28.99], [3.22, 5.26, 27.92], [-2.79, 6.53, 40.7], [-0.46, 8.12, 39.61], [1.17, 5.74, 38.42], [-0.81, 6.13, 37.21], [1.52, 7.72, 36.01], [-0.81, 6.13, 34.9], [-2.79, 6.53, 33.72], [-0.45, 8.11, 32.63], [1.23, 5.73, 31.41], [-0.76, 6.14, 30.28], [1.55, 7.69, 28.91], [-0.82, 6.12, 28.02], [-6.75, 7.33, 40.7], [-4.42, 8.92, 39.61], [-2.78, 6.54, 38.42], [-4.77, 6.93, 37.21], [-2.44, 8.52, 36.01], [-4.77, 6.92, 34.9], [-6.74, 7.33, 33.72], [-4.41, 8.92, 32.64], [-2.77, 6.53, 31.43], [-4.78, 6.93, 30.31], [-2.44, 8.49, 29.09], [-4.76, 6.9, 28.01]], "largest_force_eV_per_A": 0.015}, "run_times": ["structure search with the learned potential PET-MAD and D3 (204 atoms): 338 s on 16 vCPUs (AMD EPYC).", "r²SCAN+rVV10 potentials and edges of a bulk crystal in our DFT code (18 atoms): 7 s on 16 vCPUs (AMD EPYC).", "HSE06 band edges of a bulk crystal in our DFT code (18 atoms): 23 s on 16 vCPUs (Intel Xeon).", "r²SCAN+rVV10 relaxation of a slab in our DFT code, 3 runs (96 to 204 atoms): 58 to 498 s each on 16 vCPUs (AMD EPYC, Intel Xeon).", "r²SCAN+rVV10 single point of a slab in our DFT code (204 atoms): 323 s on 60 vCPUs (AMD EPYC).", "r²SCAN+rVV10 single point of a slab in our DFT code, 2 runs (96 to 108 atoms): 138 to 222 s each on 16 vCPUs (AMD EPYC, Intel Xeon)."]}